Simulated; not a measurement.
{"material": "Pm-3m YPd₃(110) on P-4m2 InGaAs₂(100) [zincblende (110)]", "family": "metals on semiconductors and insulators", "design": {"substrate": "InGaAs2", "film": "YPd3", "fit": 1}, "method": "One abrupt interface between two stoichiometric slabs in vacuum, at 0 K, with the film strained to the substrate. Indices are on the axes of each space group's standard setting. Each crystal was relaxed beforehand in r²SCAN+rVV10 in VASP. The learned potential PET-MAD ranked its faces and endings, and with D3 chose the arrangement, and but for magnetic metals and some other magnets set the film's thinning and inner displacements and each slab's far face, which DFT holds as they are. r²SCAN+rVV10 in our DFT code (PAW, 480 eV, dipole correction) relaxed up to 6 Å on each side of the interface, and the same atoms of each slab alone, for up to three pairs of endings. The values are those of the pair with the highest work of separation less the cost of its two cuts, which is the potential's less what the bare slabs gain in DFT. Band edges are those of the unstrained bulk crystals in HSE06, plus any spin–orbit shift from r²SCAN in VASP, lined up by the atoms' potentials in each slab's middle, and followed to the interface along any field there.", "check_against_measurements": {"summary": "The barriers were compared with published measurements on 249 pairs, whatever face was measured and with a pair's two barriers related by its measured gap, and were 0.45 eV off for electrons and 0.53 for holes (root mean square), with the largest misses on wide gaps. Their differences between two substrates under one metal beat predicting none, though for electrons only narrowly without the gaps of over 5 eV, but those between two metals on one substrate didn't: they were 0.44 eV off against 0.38, though 70% of those measured at 0.2 eV or more had the right sign. The works were compared with those of 62 pairs, mostly from liquid drops on ceramics or glass and then raised by 28% (the median by which the solid metals' calculated surface energies exceed their liquids' measured surface tensions), and were 0.76 J/m² too high on average, most of all on nitrides, SiC and diamond, and their differences were worse than predicting none (1.04 against 0.54 J/m²). The dipole is unchecked. Where two metals' barriers were calculated to differ by 0.65 eV or more, the measured difference was typically a third of that, so a ranking of metals is the calculation's, and may not hold in real contacts. The 25 electron barriers that were calculated at 0.6 eV or less, with 1.5 eV or more for holes, were 0.5 eV too low on average. About a fifth of the library was added after this comparison: most of its magnets, ordered alloys and semimetals, every crystal of over 24 atoms, and those with Pr, Nd or a noble gas. Eleven electron barriers with those metals, seven of them Cr's, were then 0.77 eV off, or 0.43 without Cr on BN, which was 2.2 eV too low. Three more were stopped unfinished.", "properties": {"electron barrier": {"bar": "missed, with an error in a change of substrate of 0.63 eV, against a bar of 0.40 and 1.31 for predicting no change", "least_change_taken_as_resolved": "0.65 eV"}, "hole barrier": {"bar": "missed, with an error in a change of substrate of 0.80 eV, against a bar of 0.40 and 1.71 for predicting no change", "least_change_taken_as_resolved": "0.8 eV"}}, "failed": {"a barrier's change between two metals on one substrate": "an error of 0.44 eV, against a bar of 0.40 and 0.38 for predicting no change", "work of separation": "an error in a change of 1.04 J/m², against a bar of 0.45 and 0.54 for predicting no change"}}, "known_limit": "Against measurements of liquid metals on crystals with a gap, this method's works of separation did worse than predicting no change. They are those of ideal, clean faces, and can be many times the measured ones, above all on diamond, SiC and nitrides.", "warnings": ["Under this face, InGaAs₂'s ordered cell has planes with unlike shares of In and Ga, where a random alloy's are alike. So its bare levels and the values belong to this ordering and ending, and needn't be the alloy's.", "InGaAs₂ is a small ordered cell, which stands for a crystal whose mixed atoms are usually disordered. Its gap and band edges may differ from a random one's by a few tenths of an eV.", "Nothing tests how far the two crystals would react in time, or whether this interface could be grown. Other faces, endings or oxygen contents can give very different values."], "substrate": {"formula": "InGaAs2", "space_group": "P-4m2", "lattice_lengths_A": [4.129, 4.129, 5.929], "face": "(100)", "cells_in_the_ending": 1, "outer_planes_before_relaxing": "InAs, GaAs at 2.1 Å", "on_the_relaxed_bare_face": "each element's outermost atom lies at a depth of 0.0 Å for As, 0.6 Å for In and 2.2 Å for Ga", "hse06_gap_eV": 0.56, "r2scan_rvv10_gap_without_spin_orbit_coupling_eV": 0.33, "spin_orbit_coupling_included": true, "bare_ionisation_energy_eV": 4.96, "bare_electron_affinity_eV": 4.4}, "film": {"formula": "YPd3", "space_group": "Pm-3m", "lattice_lengths_A": [4.083, 4.083, 4.083], "face": "(110)", "cells_in_the_ending": 1, "outer_planes_before_relaxing": "Pd₂, YPd at 1.4 Å, Pd₂ at 2.9 Å", "on_the_relaxed_bare_face": "each element's outermost atom lies at a depth of 0.0 Å for Pd and 1.2 Å for Y", "note": "The lattice lengths are the unstrained crystal's, and the bare levels the strained film's.", "bare_work_function_eV": 4.42}, "fit": "1 cell of YPd₃(110) on 1 of InGaAs₂(100), with [001] along [010], in 24.5 Å² and 40 atoms; the film is strained by +2.7% and +1.1% in the plane and −1.2% along its normal", "values": {"electron_barrier_eV": 0.28, "hole_barrier_eV": 0.28, "work_of_separation_J_per_m2": 2.31, "shortest_distance_across_A": 2.4, "interface_dipole_eV": -0.26}, "standard_errors": {}, "definitions": {"electron_barrier_eV": "The substrate's conduction edge less the Fermi level.", "hole_barrier_eV": "The Fermi level less the substrate's valence edge.", "work_of_separation_J_per_m2": "The energy to part the interface into two relaxed slabs, with the film still strained.", "shortest_distance_across_A": "The shortest distance between an atom of the substrate and one of the film.", "interface_dipole_eV": "How far joining raises the film's levels against the substrate's, from where a common vacuum level puts them."}, "search": ["the learned potential PET-MAD, with D3's dispersion, relaxed 64 placings of 6 pairs of endings, and has a work of separation of 2.36 J/m² for this one", "InGaAs₂ ends, before relaxing and in one cell of its face, in InAs, GaAs at 2.1 Å", "YPd₃ ends, before relaxing and in one cell of its face, in Pd₂, YPd at 1.4 Å, Pd₂ at 2.9 Å", "InGaAs₂'s indices are on its ordered cell's axes, and its (100) is the (110) face of its parent zincblende"], "other_endings": ["in the same DFT with YPd₃ ending in Pd, YPd at 1.4 Å, Pd₂ at 2.9 Å (the cut goes through a plane of Pd₂, and leaves it partly filled, with Pd), which ranks 0.26 J/m² behind: electron barrier 0.25 eV, hole barrier 0.31 eV, dipole −0.72 eV and work of separation 2.14 J/m², with a bare work function of 3.93 eV for YPd₃ and Pd–As nearest across (its joined cell's furthest atom, of Pd, moved 0.33 Å; less sure, for charge in r²SCAN's own bands)", "in the same DFT with InGaAs₂ ending in GaAs, InAs at 2.1 Å and YPd₃ ending in Pd, YPd at 1.4 Å, Pd₂ at 2.9 Å (the cut goes through a plane of Pd₂, and leaves it partly filled, with Pd), which ranks 0.28 J/m² behind: electron barrier 0.28 eV, hole barrier 0.28 eV, dipole −0.97 eV and work of separation 2.11 J/m², with a bare ionisation energy of 5.18 eV for InGaAs₂, a bare work function of 3.93 eV for YPd₃ and Pd–Ga nearest across (its joined cell's furthest atom, of Ga, moved 0.40 Å)"], "bonding": "shortest distance across 2.40 Å (Pd–As, the film's atom first); contacts within 1.17 times their covalent radii and 0.7 Å of both atoms' shortest: Pd–As 8.2 per nm² at 2.40–2.41 Å, Pd–In 20.4 per nm² at 2.69–2.91 Å", "structure": {"cell_A": [[4.129, 0.0, 0.0], [0.0, 5.929, 0.0], [0.0, 0.0, 48.0]], "symbols": "Ga As In As Ga As In As Ga As In As Ga As In As Ga As In As Ga As In As Y Pd Pd Pd Y Pd Pd Pd Y Pd Pd Pd Y Pd Pd Pd", "substrate_atoms": 24, "positions_from_the_learned_potential_A": [[2.06, 2.57, 7.48], [4.12, 1.47, 6.71], [0.0, 0.03, 8.94], [2.06, 4.35, 9.14], [2.07, 2.94, 11.18], [0.0, 1.56, 11.11], [0.0, 0.0, 13.21], [2.06, 4.33, 13.21], [2.06, 2.96, 15.28], [0.0, 1.6, 15.28], [0.0, 0.0, 17.34], [2.06, 4.33, 17.34], [2.06, 2.96, 19.41], [0.0, 1.6, 19.41], [0.0, 0.0, 21.47], [2.06, 4.33, 21.47], [2.06, 2.96, 23.54], [0.0, 1.6, 23.54], [0.01, 0.0, 25.61], [2.07, 4.36, 25.57], [2.05, 2.99, 27.59], [0.0, 1.62, 27.67], [4.09, 0.77, 30.14], [2.6, 4.01, 29.79], [4.09, 0.97, 41.29], [4.09, 3.93, 41.25], [2.03, 5.43, 40.03], [2.02, 2.43, 40.03], [4.09, 3.93, 38.51], [4.09, 0.96, 38.57], [2.02, 2.44, 37.12], [2.02, 5.41, 37.12], [4.09, 0.96, 35.7], [4.09, 3.92, 35.67], [2.03, 5.38, 34.3], [2.02, 2.47, 34.29], [4.08, 3.92, 32.77], [4.09, 0.98, 32.9], [2.04, 2.36, 31.45], [1.98, 5.56, 31.52]], "relaxed_positions_A": [[2.06, 2.57, 7.48], [4.12, 1.47, 6.71], [0.0, 0.03, 8.94], [2.06, 4.35, 9.14], [2.07, 2.94, 11.18], [0.0, 1.56, 11.11], [0.0, 0.0, 13.21], [2.06, 4.33, 13.21], [2.06, 2.96, 15.28], [0.0, 1.6, 15.28], [0.0, 0.0, 17.34], [2.06, 4.33, 17.34], [2.06, 2.96, 19.41], [0.0, 1.6, 19.41], [0.0, 0.0, 21.47], [2.06, 4.33, 21.47], [2.06, 2.96, 23.54], [0.0, 1.6, 23.54], [0.01, 0.0, 25.61], [2.07, 4.35, 25.58], [2.04, 3.01, 27.64], [-0.01, 1.62, 27.66], [4.09, 0.76, 30.13], [2.67, 4.0, 29.84], [4.09, 0.97, 41.29], [4.09, 3.93, 41.25], [2.02, 5.43, 40.03], [2.02, 2.43, 40.03], [4.08, 3.93, 38.51], [4.09, 0.96, 38.57], [2.02, 2.44, 37.12], [2.02, 5.41, 37.12], [4.09, 0.96, 35.72], [4.08, 3.92, 35.67], [2.03, 5.39, 34.29], [2.03, 2.45, 34.28], [4.08, 3.9, 32.8], [4.08, 0.97, 32.89], [2.04, 2.32, 31.44], [1.97, 5.56, 31.52]], "largest_force_eV_per_A": 0.017}, "run_times": ["structure search with the learned potential PET-MAD and D3 (40 atoms): 111 s on 16 vCPUs (AMD EPYC).", "r²SCAN+rVV10 potentials and edges of a bulk crystal in our DFT code (4 atoms): 6 s on 16 vCPUs (AMD EPYC).", "HSE06 band edges of a bulk crystal in our DFT code (4 atoms): 7 s on 16 vCPUs (AMD EPYC).", "r²SCAN+rVV10 relaxation of a slab in our DFT code, 7 runs (16 to 40 atoms): 27 to 173 s each on 16 vCPUs (AMD EPYC, Intel Xeon).", "r²SCAN+rVV10 single point of a slab in our DFT code, 7 runs (16 to 40 atoms): 21 to 131 s each on 16 vCPUs (AMD EPYC, Intel Xeon)."]}